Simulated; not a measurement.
{"formula": "Ba3Al2Te6", "space_group": "C2/c", "property": "Bader charges", "method": {"name": "r²SCAN+rVV10, with Bader's analysis of the density", "program": "our DFT code", "known_error": "In our tests on over 100 crystals, our DFT code's and VASP's mean charges of an element differed by 0.01 e in the median, and by about 0.3 e at most, in perchlorates, where our DFT code's match a calculation with all the electrons."}, "notes": ["A Bader charge is not an oxidation state: in a salt it's usually smaller, and in an alloy it also counts how the atoms share the space.", "Our own script averages the atoms' charges, and gives any maximum of the density on a bond between two like atoms of a non-metal or metalloid to those atoms.", "The values leave out spin–orbit coupling.", "The remaining notes are on the crystal's structure and ground state.", "The gap in r²SCAN+rVV10 is typically 20 to 30% too narrow, by our tests.", "With spin–orbit coupling a gap in r²SCAN+rVV10 is usually too narrow, so it needn't be nearer the real one than the gap without."], "caution": "The crystal's structure or ground state is in some doubt; see the notes after the results.", "structure": {"cell": {"a": 10.109, "b": 15.879, "c": 10.106, "beta": 91.18}, "sites": [["Ba", "4e", 0, 0.0353, 0.25], ["Ba", "8f", 0.0896, 0.3598, 0.0144], ["Al", "8f", 0.1842, 0.1614, 0.5623], ["Te", "8f", 0.0683, 0.1392, 0.9581], ["Te", "8f", 0.1774, 0.4575, 0.3288], ["Te", "8f", 0.2189, 0.3091, 0.6768]], "relaxed_in": "r²SCAN+rVV10", "starting_structure": "a guess, made by putting other elements into a known structure and scaling its cell"}, "values": {"mean_charges_e": {"Ba": 1.44, "Al": 2.01, "Te": -1.39}, "mean_basin_volumes_Å3": {"Ba": 30.0, "Al": 7.9, "Te": 49.9}}, "ground_state": {"method": "r²SCAN+rVV10", "program": "our DFT code", "energy_above_hull_meV_per_atom": 28, "magnetic_order": "none"}, "notes_on_the_results": {"notes": ["The remaining notes are on the crystal's structure and ground state.", "The ground state's band edges weren't searched for again with spin–orbit coupling, so its gap with that may be too wide."]}, "run_times": {"this_property": ["Our DFT code, r²SCAN+rVV10 single point with Bader charges (22 atoms, 48 k-points): 25 s on 16 vCPUs (AMD EPYC)."]}}